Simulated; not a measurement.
{"series": "Paramagnetic pairs with Ga on a site of Sn in rutile SnO₂, at the charge +1", "what_changes": "its partner (a small v is a vacancy)", "about": "These values are gathered from the members' own records, and the series may have further members that aren't given here. A pair of members is compared in the methods that have both. The methods disagree on it if two put it in opposite orders, each by more than any stated margin, and it's otherwise too close to tell if one is within that margin. Signs are counted likewise. A percentage is null where the mean size is within the margin. Agreement between methods doesn't show that they're right.", "quantities": [{"quantity": "the principal hyperfine coupling of ¹⁷O, for the shell and along the axis where it's largest in HSE06, in MHz", "methods_and_checks": ["These are calculated by DFT in VASP, in HSE06, a dielectric-dependent PBE0, r²SCAN and PBEsol, all at HSE06's static structure, with no spin–orbit coupling. Even in the hybrids, a small isotropic part can be off by tens of per cent or more for that reason, as each record's tests on radicals show. Each cell has one k-point. For the same spin density a coupling goes as 1/S. Against measured couplings, HSE06's median error in size was 7% for nuclei other than transition-metal guests' own, which passed our check, and 39% for those, which missed it: d³ and d⁵ ions were too small, and the d⁷ and d⁸ ions of Co, Ni and Cu too large."], "members": [{"member": "F_O, S = 1/2", "HSE06": -317.0, "DD-PBE0": -316.0, "r²SCAN": -309.0, "PBEsol": -157.0}, {"member": "H_i, S = 1/2", "HSE06": -317.0, "DD-PBE0": -316.0, "r²SCAN": -297.0, "PBEsol": -144.0}, {"member": "Nb_Sn, S = 1/2", "HSE06": -317.0, "DD-PBE0": -316.0, "r²SCAN": -302.0, "PBEsol": -151.0}, {"member": "Sb_Sn, S = 1/2", "HSE06": -316.0, "DD-PBE0": -315.0, "r²SCAN": -293.0, "PBEsol": -149.0}, {"member": "Ta_Sn, S = 1/2", "HSE06": -317.0, "DD-PBE0": -316.0, "r²SCAN": -297.0, "PBEsol": -150.0}], "agreement": {"margin": 1.0, "all methods": {"on_each_member's_sign": {"agree": 5, "disagree": 0}, "on_each_pair's_order": {"agree": 0, "disagree": 1, "too_close_to_tell": 9}}, "DD-PBE0 against HSE06": {"on_each_member's_sign": {"agree": 5, "disagree": 0}, "on_each_pair's_order": {"agree": 0, "disagree": 0, "too_close_to_tell": 10}, "mean_difference": 1.0, "mean_absolute_difference_as_percent_of_the_mean_size": 0.3, "mean_absolute_difference_in_changes_between_members_as_percent_of_their_mean_size": null}, "r²SCAN against HSE06": {"on_each_member's_sign": {"agree": 5, "disagree": 0}, "on_each_pair's_order": {"agree": 0, "disagree": 0, "too_close_to_tell": 10}, "mean_difference": 17.2, "mean_absolute_difference_as_percent_of_the_mean_size": 5.4, "mean_absolute_difference_in_changes_between_members_as_percent_of_their_mean_size": null}, "PBEsol against HSE06": {"on_each_member's_sign": {"agree": 5, "disagree": 0}, "on_each_pair's_order": {"agree": 0, "disagree": 0, "too_close_to_tell": 10}, "mean_difference": 167.0, "mean_absolute_difference_as_percent_of_the_mean_size": 52.6, "mean_absolute_difference_in_changes_between_members_as_percent_of_their_mean_size": null}}}, {"quantity": "the principal hyperfine coupling of ¹¹⁹Sn, for the shell and along the axis where it's largest in HSE06, in MHz", "methods_and_checks": ["These are calculated by DFT in VASP, in HSE06, a dielectric-dependent PBE0, r²SCAN and PBEsol, all at HSE06's static structure, with no spin–orbit coupling. Even in the hybrids, a small isotropic part can be off by tens of per cent or more for that reason, as each record's tests on radicals show. Each cell has one k-point. For the same spin density a coupling goes as 1/S. Against measured couplings, HSE06's median error in size was 7% for nuclei other than transition-metal guests' own, which passed our check, and 39% for those, which missed it: d³ and d⁵ ions were too small, and the d⁷ and d⁸ ions of Co, Ni and Cu too large."], "members": [{"member": "F_O, S = 1/2", "HSE06": 121.0, "DD-PBE0": 121.0, "r²SCAN": 132.0, "PBEsol": 151.0}, {"member": "H_i, S = 1/2", "HSE06": 123.0, "DD-PBE0": 123.0, "r²SCAN": 139.0, "PBEsol": 140.0}, {"member": "Nb_Sn, S = 1/2", "HSE06": 115.0, "DD-PBE0": 115.0, "r²SCAN": 127.0, "PBEsol": 139.0}, {"member": "Sb_Sn, S = 1/2", "HSE06": 122.0, "DD-PBE0": 121.0, "r²SCAN": 135.0, "PBEsol": 136.0}, {"member": "Ta_Sn, S = 1/2", "HSE06": 116.0, "DD-PBE0": 116.0, "r²SCAN": 129.0, "PBEsol": 134.0}], "agreement": {"margin": 1.0, "all methods": {"on_each_member's_sign": {"agree": 5, "disagree": 0}, "on_each_pair's_order": {"agree": 4, "disagree": 4, "too_close_to_tell": 2}}, "DD-PBE0 against HSE06": {"on_each_member's_sign": {"agree": 5, "disagree": 0}, "on_each_pair's_order": {"agree": 7, "disagree": 0, "too_close_to_tell": 3}, "mean_difference": -0.2, "mean_absolute_difference_as_percent_of_the_mean_size": 0.2, "mean_absolute_difference_in_changes_between_members_as_percent_of_their_mean_size": 9.1}, "r²SCAN against HSE06": {"on_each_member's_sign": {"agree": 5, "disagree": 0}, "on_each_pair's_order": {"agree": 7, "disagree": 0, "too_close_to_tell": 3}, "mean_difference": 13.0, "mean_absolute_difference_as_percent_of_the_mean_size": 10.9, "mean_absolute_difference_in_changes_between_members_as_percent_of_their_mean_size": 50.0}, "PBEsol against HSE06": {"on_each_member's_sign": {"agree": 5, "disagree": 0}, "on_each_pair's_order": {"agree": 4, "disagree": 2, "too_close_to_tell": 4}, "mean_difference": 20.6, "mean_absolute_difference_as_percent_of_the_mean_size": 17.3, "mean_absolute_difference_in_changes_between_members_as_percent_of_their_mean_size": 177.3}}}]}